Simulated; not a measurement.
{"film": "amorphous In–Ga oxide (In:Ga = 1:2)", "defect": "one H in an oxygen vacancy", "series": "Single H atoms in oxygen vacancies in amorphous In–Ga oxide (In:Ga = 1:2), from site to site", "method": "Plane-wave PAW DFT in our DFT code, at the one k-point (¼, ¼, ¼) and at the film's own fixed lattice. r²SCAN found the structures, with the middle of a smooth cutoff at 330 eV in the searches and then at 540 eV. HSE06, DD-PBE0 and HISS are single points at those structures, at 510 eV. DD-PBE0 has 1/ε∞ = 0.284 of exact exchange, by the film's calculated ε∞, and HISS is a double range-separated hybrid. An even number of electrons was relaxed without spin, and then tested for a lower magnetic state in r²SCAN, but in the hybrids only at saddles with a narrow gap. \"HSE06, relaxed\" is no single point, but has each structure converged again in HSE06. At each charge DFT relaxed starting structures about the site, and for a full shell that stayed there a learned potential proposed more. The lowest form at the site was taken, which needn't be the lowest in the cell. Where hops were searched, it then settled, step by step, into any lower minimum that it reaches with its electrons kept, either over less than 0.2 eV or, if that minimum is no hop away, by a way no higher than its lowest hop. Values are for the settled form unless they say otherwise. Only forms with the H on metal were searched, and a hydroxyl beside trapped electrons may lie lower. Further electrons count as the defect's if a metal within 4.2 Å of the H has a good share of them, so their trap may be a new bond beside it. Some starts at −1 moved metals or an O by 1 to 3 Å to make room for one, and how fast such a form arises is unknown. The learned potential followed up only the first round of those starts, and only where that gave a new or lower form. A hop moves an O or H by over 1.5 Å to another site, or changes what an H is bonded to. It keeps any trapped electrons at every minimum and saddle on its way, and in r²SCAN has a barrier back of at least 0.15 eV. Its barrier is r²SCAN's highest saddle over the start, with no zero-point energy or correction for images. Where it has several, those within 0.1 eV of that one were tested too, and some lower ones, as where its prefactor is large. Its rate adds the waiting time over any of them that lengthens the wait by a quarter or more in some method. An untested one may still be the slowest. A rate is along that one way, and counts no time in any minimum but the start. A hop's end may fall further. A single hop may be undone, so these aren't the activation energies of diffusion. Climbing-image nudged elastic bands (NEBs) ran towards the likeliest neighbouring minima. A saddle was sought at each hump, and any that converged was relaxed down both sides, until saddles, or NEBs with no hump, joined the two ends, or a few rounds had run. The lowest hops found are given, with each sort of end in turn. Rates are from harmonic transition-state theory with quantum modes and no thermal expansion, times Skodje and Truhlar's tunnelling factor for a parabolic barrier. A prefactor is one saddle's rate divided by exp(−barrier/kT), so it includes the zero-point energy, which the barrier leaves out. Every method's rate has r²SCAN's prefactor, in which any other mode within 15 cm⁻¹ of zero counts as 15. The modes are the whole cell's, at the lower cutoff. Structures and charges are r²SCAN's. In, Ga and Zn count as bonded to O within 2.65, 2.35 and 2.5 Å, and to H within 2.45, 2.2 and 2.25. A bond to O is broken or made if it passes that by 0.15 Å on both sides. Coordinates are in Å from the O, the vacant site, the H or the middle of two H.", "film's_making": "The film is modelled by 8 cubic, periodic and stoichiometric cells of 180 atoms, with no surface and no hydrogen of their own. A learned potential cooled each from a melt, at 10 K/ps from 1,900 to 700 K, at no pressure. r²SCAN relaxed the cells to zero pressure, though a cube keeps a shear stress of about 1 GPa, and aged them: it put a vacancy (neutral, and +2) or a proton at each O, or a hydride beside each metal atom, relaxed, undid that and relaxed again, and kept any form that was over 0.04 eV lower with no O–O or metal–metal bond. A wider search can still find lower ones. A sputtered or ALD film isn't made so, and its structure may differ.", "known_errors": "At 34 sites r²SCAN's search was repeated with twice the effort and another seed. Of their 50 lowest barriers, 37 stayed within 0.05 eV. The rest moved by a median of 24%, and three several-fold, mostly as the defect began in another form. At the full cutoff and with opposite finite differences, 12 hops' r²SCAN prefactors moved by 0.08 of a decade (root mean square; 20%), but the harmonic approximation itself wasn't tested. Converged again in cells eight times as large, in r²SCAN at the lower cutoff, 61 barriers moved by 0.10 eV (root mean square; 12% of their mean), and most where the defect rearranges the film widely. Nine more had saddles whose filled level lay over r²SCAN's conduction edge or within 0.3 eV of it, and at least four of those ionised. Even with their electrons kept at the defect, the nine fell by 25% on average (17% in HSE06 at those structures), and two by over 75%. At the same structures, 31 r²SCAN barriers differed in VASP by 0.05 eV (root mean square; 6%). Against the RPA at the same structures, 36 barriers of defects with H were on average 12% lower in r²SCAN, and 7 to 8% in HSE06 and DD-PBE0, while HISS's scattered by 12%. For 24 of bare vacancies, the root mean square difference was 5% in HSE06 and DD-PBE0, 10% in r²SCAN and 14% in HISS.", "lab_check": "We found no measured barrier or rate that is known to be this defect's, so these values are unchecked. Models of films' anneals and transistors' drift that were built on like calculations have missed their tests against measurements.", "cell": {"atoms": "In24 Ga48 O108", "side_Å": 13.04, "film's_density_g/cm³": 5.82}, "site": "cell 5, site 80 (In3Ga), an O that was chosen at random, apart from its cell's others", "charges": [{"charge": "+1", "start": {"vacant_O_site_in_the_perfect_film": {"its_metals_(and_how_many_O_each_has)": "Ga at 1.87 Å (5 O), In at 2.10 Å (5 O), In at 2.17 Å (6 O), In at 2.47 Å (6 O)", "Bader_charge_e": -1.29, "electron's_potential_energy_over_the_mean_at_O_eV": -0.08}, "hydrogen_is": "H on metal", "hydrogen": [{"nearest_O_Å": 2.398, "its_metals": "Ga at 1.71 Å (4 O), In at 2.04 Å (5 O), In at 2.34 Å (5 O)", "Bader_charge_e": -0.49}]}, "search": "36 relaxations at neighbouring places, 34 NEBs and 41 saddles", "ionising": "It can give electrons to the conduction band, as it becomes a hydroxyl. In r²SCAN the lowest such way found has its top 1.84 eV over the start. That is only an upper bound, and has no rate, since the band lies well over its true edge at this k-point.", "hops": [{"hop": "H moves among the metals", "saddles_on_the_way": 2, "H_moves_Å": [3.45], "film's_change": {"furthest_move": "O by 1.76 Å", "move_over_0.5_Å": "1 O and 1 In", "bonds_broken": "1 In–O and 1 Ga–O", "bonds_made": "3 In–O and 1 Ga–O"}, "saddle": {"its_unstable_mode_moves_most": "H", "hydrogen": [{"nearest_O_Å": 2.323, "its_metals": "Ga at 1.64 Å (4 O), In at 2.44 Å (5 O)", "Bader_charge_e": -0.44}], "atoms_within_3.5_Å_of_the_moving_H_xyz": "H 0.00 0.00 0.00; Ga 1.33 0.87 -0.38; O 0.02 2.26 0.52; O 2.18 -0.87 0.01; In -0.89 1.10 1.99; O -0.26 -2.21 -1.28; O -0.31 1.41 -2.16; In -0.98 -0.58 -2.41; O -2.41 -0.19 1.15; Ga 1.00 -2.48 0.15; O -0.40 -2.32 1.41; Ga -2.09 -1.99 0.68; O -2.82 -0.78 -1.53; O 2.54 0.94 -1.96; In -1.31 2.95 -1.01", "imaginary_wavenumber_cm⁻¹": 172}, "end": {"hydrogen_is": "H on metal", "hydrogen": [{"nearest_O_Å": 2.274, "its_metals": "In at 1.76 Å (5 O), In at 2.29 Å (5 O)", "Bader_charge_e": -0.42}]}, "end_over_the_start_eV": {"r²SCAN": 0.39, "HSE06": 0.4, "DD-PBE0": 0.41, "HISS": 0.45, "HSE06, relaxed": 0.42}, "barrier_eV": {"r²SCAN": 0.7, "HSE06": 0.77, "DD-PBE0": 0.77, "HISS": 0.81, "HSE06, relaxed": 0.77}, "barrier's_range_across_methods": {"eV": 0.1, "percent_of_their_mean": 14}, "zero-point_change_eV": -0.02, "rates": {"100 °C": {"prefactor_THz": 18.0, "log10_of_the_rate_per_second": {"r²SCAN": 3.7, "HSE06": 2.9, "DD-PBE0": 2.8, "HISS": 2.3, "HSE06, relaxed": 2.9}, "range_in_decades": 1.4, "H's_rate_over_D's": 1.1}, "250 °C": {"prefactor_THz": 17.0, "log10_of_the_rate_per_second": {"r²SCAN": 6.4, "HSE06": 5.8, "DD-PBE0": 5.8, "HISS": 5.4, "HSE06, relaxed": 5.8}, "range_in_decades": 1.0, "H's_rate_over_D's": 1.1}, "400 °C": {"prefactor_THz": 17.0, "log10_of_the_rate_per_second": {"r²SCAN": 8.0, "HSE06": 7.5, "DD-PBE0": 7.4, "HISS": 7.2, "HSE06, relaxed": 7.5}, "range_in_decades": 0.8, "H's_rate_over_D's": 1.1}}}, {"hop": "from H on metal to a hydroxyl", "saddles_on_the_way": 1, "H_moves_Å": [2.37], "film's_change": {"furthest_move": "In by 0.67 Å", "move_over_0.5_Å": "1 In and 1 O", "bonds_broken": "1 In–O and 1 Ga–O", "bonds_made": "1 In–O and 1 Ga–O"}, "saddle": {"its_unstable_mode_moves_most": "H", "hydrogen": [{"nearest_O_Å": 1.39, "next_O_Å": 2.62, "between_those_O_Å": 2.97, "nearest_O's_metals": "In at 2.13 Å (5 O), In at 2.16 Å (6 O), In at 2.23 Å (6 O)", "its_metals": "In at 1.87 Å (4 O), In at 2.37 Å (6 O)", "Bader_charge_e": -0.03}], "atoms_within_3.5_Å_of_the_moving_H_xyz": "H 0.00 0.00 0.00; O -1.39 -0.04 0.07; In 1.55 0.20 -1.03; In -0.98 -2.16 0.05; In -1.30 1.39 1.66; O -0.15 0.66 -2.53; O 0.08 0.11 2.79; Ga 1.80 -0.37 2.24; In -2.11 0.13 -2.03; O 0.57 -2.58 -1.31; O 3.03 -0.36 0.77; O 2.37 2.14 -0.37; O 0.43 2.70 1.77; O -2.00 -2.04 -1.89", "imaginary_wavenumber_cm⁻¹": 1103}, "end": {"hydrogen_is": "a hydroxyl", "hydrogen": [{"nearest_O_Å": 0.987, "next_O_Å": 1.73, "between_those_O_Å": 2.62, "nearest_O's_metals": "In at 2.15 Å (5 O), In at 2.25 Å (5 O), In at 2.55 Å (7 O)", "Bader_charge_e": 0.58}], "trapped_electrons": {"of_the_highest_filled_level": "In with 4 O has 19% (and gains 0.62 e), In with 5 O has 10% (and gains 0.30 e)", "closest_of_those_metals": "In–In at 3.10 Å, against 3.41 in the perfect film"}}, "end_over_the_start_eV": {"r²SCAN": 0.24, "HSE06": 0.24, "DD-PBE0": 0.3, "HISS": 0.53, "HSE06, relaxed": 0.23}, "barrier_eV": {"r²SCAN": 0.94, "HSE06": 1.05, "DD-PBE0": 1.11, "HISS": 1.33, "HSE06, relaxed": 1.03}, "barrier's_range_across_methods": {"eV": 0.39, "percent_of_their_mean": 36}, "zero-point_change_eV": -0.1, "rates": {"100 °C": {"prefactor_THz": 2000.0, "log10_of_the_rate_per_second": {"r²SCAN": 2.6, "HSE06": 1.2, "DD-PBE0": 0.3, "HISS": -2.7, "HSE06, relaxed": 1.4}, "range_in_decades": 5.3, "H's_rate_over_D's": 3.1}, "250 °C": {"prefactor_THz": 750.0, "log10_of_the_rate_per_second": {"r²SCAN": 5.8, "HSE06": 4.8, "DD-PBE0": 4.2, "HISS": 2.0, "HSE06, relaxed": 5.0}, "range_in_decades": 3.8, "H's_rate_over_D's": 2.0}, "400 °C": {"prefactor_THz": 510.0, "log10_of_the_rate_per_second": {"r²SCAN": 7.7, "HSE06": 6.9, "DD-PBE0": 6.4, "HISS": 4.7, "HSE06, relaxed": 7.0}, "range_in_decades": 2.9, "H's_rate_over_D's": 1.7}}}, {"hop": "from H on metal to a hydroxyl", "saddles_on_the_way": 1, "H_moves_Å": [2.75], "film's_change": {"furthest_move": "O by 0.65 Å", "move_over_0.5_Å": "3 O and 1 Ga", "bonds_broken": "1 In–O and 3 Ga–O", "bonds_made": "3 Ga–O"}, "saddle": {"its_unstable_mode_moves_most": "H", "hydrogen": [{"nearest_O_Å": 1.389, "next_O_Å": 2.57, "between_those_O_Å": 2.77, "nearest_O's_metals": "Ga at 1.89 Å (5 O), Ga at 1.96 Å (5 O), In at 2.18 Å (5 O)", "its_metals": "In at 1.85 Å (4 O), In at 2.26 Å (5 O)", "Bader_charge_e": 0.01}], "atoms_within_3.5_Å_of_the_moving_H_xyz": "H 0.00 0.00 0.00; O -0.44 -1.28 -0.33; In 0.52 1.77 -0.13; In -1.91 -0.52 1.09; O 2.29 -0.94 -0.66; Ga 1.12 -2.33 -0.15; Ga -1.42 -1.07 -2.01; O 0.09 -0.34 -2.80; O -1.14 2.27 -1.53; O 2.05 1.18 1.81; O -2.35 1.52 1.03; Ga 1.87 -0.02 -2.43; O 2.05 1.65 -1.61; O -2.94 -0.50 -0.89; O -1.13 -2.08 2.25", "imaginary_wavenumber_cm⁻¹": 975}, "end": {"hydrogen_is": "a hydroxyl", "hydrogen": [{"nearest_O_Å": 0.97, "next_O_Å": 2.15, "between_those_O_Å": 2.66, "nearest_O's_metals": "Ga at 1.95 Å (5 O), Ga at 2.06 Å (5 O), In at 2.34 Å (5 O)", "Bader_charge_e": 0.54}], "trapped_electrons": {"of_the_highest_filled_level": "In with 4 O has 19% (and gains 0.70 e), In with 5 O has 11% (and gains 0.36 e)", "closest_of_those_metals": "In–In at 3.17 Å, against 3.41 in the perfect film"}}, "end_over_the_start_eV": {"r²SCAN": 0.52, "HSE06": 0.51, "DD-PBE0": 0.56, "HISS": 0.74, "HSE06, relaxed": 0.48}, "barrier_eV": {"r²SCAN": 1.13, "HSE06": 1.21, "DD-PBE0": 1.27, "HISS": 1.45, "HSE06, relaxed": 1.19}, "barrier's_range_across_methods": {"eV": 0.32, "percent_of_their_mean": 26}, "zero-point_change_eV": -0.08, "rates": {"100 °C": {"prefactor_THz": 390.0, "log10_of_the_rate_per_second": {"r²SCAN": -0.6, "HSE06": -1.8, "DD-PBE0": -2.5, "HISS": -5.0, "HSE06, relaxed": -1.5}, "range_in_decades": 4.4, "H's_rate_over_D's": 2.6}, "250 °C": {"prefactor_THz": 190.0, "log10_of_the_rate_per_second": {"r²SCAN": 3.4, "HSE06": 2.6, "DD-PBE0": 2.1, "HISS": 0.3, "HSE06, relaxed": 2.8}, "range_in_decades": 3.1, "H's_rate_over_D's": 1.9}, "400 °C": {"prefactor_THz": 140.0, "log10_of_the_rate_per_second": {"r²SCAN": 5.7, "HSE06": 5.0, "DD-PBE0": 4.7, "HISS": 3.3, "HSE06, relaxed": 5.2}, "range_in_decades": 2.4, "H's_rate_over_D's": 1.6}}}]}], "note_on_the_runs": "A run of rough relaxations has up to four, with the time of all and the steps of the longest.", "run_times": ["rough r²SCAN relaxations of a search, in our DFT code, 9 runs (180 atoms): 580 to 1,624 s each on 4 vCPUs (AMD EPYC, Intel Xeon).", "rough r²SCAN bands, with their saddles and descents, in our DFT code, 34 runs (180 atoms): 272 to 6,222 s each on 4 vCPUs (AMD EPYC, Intel Xeon).", "r²SCAN saddle search and single point, in our DFT code, 4 runs (180 atoms): 249 to 891 s each on 8 vCPUs (AMD EPYC, Intel Xeon).", "single points in HSE06, DD-PBE0, HISS, with the search for lower states, in our DFT code, 6 runs (180 atoms): 42 to 106 s each on one H100.", "HSE06 saddle search and single point, in our DFT code, 3 runs (180 atoms): 33 to 42 s each on one H100.", "r²SCAN relaxation and single point, in our DFT code, 3 runs (180 atoms): 202 to 1,421 s each on 8 vCPUs (AMD EPYC, Intel Xeon).", "HSE06 relaxation and single point, in our DFT code, 3 runs (180 atoms): 26 to 29 s each on one H100.", "the whole cell's rough r²SCAN force constants, by finite differences, in our DFT code, 4 runs (180 atoms): 226 to 298 s each on one H100."]}